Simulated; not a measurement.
{"series": "Adsorption of the compounds MCl4 on 4H-SiC(0001), with one OH on each top Si atom, beyond DFT", "what_changes": "the central atom M", "about": "These values are gathered from the members' own records, and the series may have further members that aren't given here. A pair of members is compared in the methods that have both. The methods disagree on it if two put it in opposite orders, each by more than any stated margin, and it's otherwise too close to tell if one is within that margin. Signs are counted likewise. A percentage is null where the mean size is within the margin. Agreement between methods doesn't show that they're right.", "quantities": [{"quantity": "adsorption energy, in eV", "methods_and_checks": ["Plane-wave PAW DFT, with one adsorbate in a periodic slab's cell. A learned potential proposed the poses, r²SCAN+rVV10 relaxed the best, and the other functionals took its lowest structure, which they relaxed again on metals and left as it was elsewhere, so another form may be lower in them. Each value is for the lowest structure found in which the adsorbate stays whole, counted from the clean slab and the free adsorbate, and is negative for binding. A member that reacted in every start, or in effect in its lowest structure, is missing. Reactions weren't searched for and no barrier was calculated, so a member with no remark on a lower product may be only metastable too. Members can also differ in their cell, as each one's coverage shows, and unlike surfaces in their slab's thickness and in how fully they're ended. The methods beyond DFT are single points on r²SCAN+rVV10's structures. The RPA takes the whole slab and PBEsol's orbitals, and rSE adds renormalised single excitations. A CCSD(T)-corrected value is RPA+rSE's on the slab, or failing that r²SCAN+rVV10's, plus CCSD(T)'s difference from it on a capped cluster."], "members": [{"member": "SiCl4", "note": "1.0 per nm²; no bond to the surface; in r²SCAN+rVV10 its class is unchecked against measurements; in CCSD(T) its class is unchecked against measurements", "CCSD(T)-corrected": -0.31, "RPA+rSE": -0.33, "RPA": -0.26, "r²SCAN+rVV10": -0.38, "rev-vdW-DF2": -0.32, "RPBE-D3": -0.35, "HSE06-D3": -0.44, "ωB97M-V": -0.42}, {"member": "TiCl4", "note": "1.0 per nm²; no bond to the surface; in r²SCAN+rVV10 its class is unchecked against measurements; in CCSD(T) its class is unchecked against measurements", "CCSD(T)-corrected": -0.35, "RPA+rSE": -0.37, "RPA": -0.28, "r²SCAN+rVV10": -0.4, "rev-vdW-DF2": -0.34, "RPBE-D3": -0.39, "HSE06-D3": -0.5, "ωB97M-V": -0.44}, {"member": "HfCl4", "note": "1.0 per nm²; Hf bonded to the surface's O at 2.23 Å, hydrogen-bonded; in r²SCAN+rVV10 its class is unchecked against measurements; in RPA+rSE its class is unchecked against measurements", "RPA+rSE": -1.18, "RPA": -0.84, "r²SCAN+rVV10": -1.13, "rev-vdW-DF2": -0.84, "RPBE-D3": -0.54, "HSE06-D3": -1.27, "ωB97M-V": -1.27}], "agreement": {"margin": 0.05, "all methods": {"on_each_member's_sign": {"agree": 3, "disagree": 0}, "on_each_pair's_order": {"agree": 2, "disagree": 0, "too_close_to_tell": 1}}, "RPA against RPA+rSE": {"on_each_member's_sign": {"agree": 3, "disagree": 0}, "on_each_pair's_order": {"agree": 2, "disagree": 0, "too_close_to_tell": 1}, "mean_difference": 0.167, "mean_absolute_difference_as_percent_of_the_mean_size": 26.6, "mean_absolute_difference_in_changes_between_members_as_percent_of_their_mean_size": 31.8}, "r²SCAN+rVV10 against RPA+rSE": {"on_each_member's_sign": {"agree": 3, "disagree": 0}, "on_each_pair's_order": {"agree": 2, "disagree": 0, "too_close_to_tell": 1}, "mean_difference": -0.01, "mean_absolute_difference_as_percent_of_the_mean_size": 6.9, "mean_absolute_difference_in_changes_between_members_as_percent_of_their_mean_size": 11.8}, "rev-vdW-DF2 against RPA+rSE": {"on_each_member's_sign": {"agree": 3, "disagree": 0}, "on_each_pair's_order": {"agree": 2, "disagree": 0, "too_close_to_tell": 1}, "mean_difference": 0.127, "mean_absolute_difference_as_percent_of_the_mean_size": 20.2, "mean_absolute_difference_in_changes_between_members_as_percent_of_their_mean_size": 38.8}, "RPBE-D3 against RPA+rSE": {"on_each_member's_sign": {"agree": 3, "disagree": 0}, "on_each_pair's_order": {"agree": 2, "disagree": 0, "too_close_to_tell": 1}, "mean_difference": 0.2, "mean_absolute_difference_as_percent_of_the_mean_size": 36.2, "mean_absolute_difference_in_changes_between_members_as_percent_of_their_mean_size": 77.6}, "HSE06-D3 against RPA+rSE": {"on_each_member's_sign": {"agree": 3, "disagree": 0}, "on_each_pair's_order": {"agree": 2, "disagree": 0, "too_close_to_tell": 1}, "mean_difference": -0.11, "mean_absolute_difference_as_percent_of_the_mean_size": 17.6, "mean_absolute_difference_in_changes_between_members_as_percent_of_their_mean_size": 4.7}, "ωB97M-V against RPA+rSE": {"on_each_member's_sign": {"agree": 3, "disagree": 0}, "on_each_pair's_order": {"agree": 2, "disagree": 0, "too_close_to_tell": 1}, "mean_difference": -0.0833, "mean_absolute_difference_as_percent_of_the_mean_size": 13.3, "mean_absolute_difference_in_changes_between_members_as_percent_of_their_mean_size": 2.4}, "CCSD(T)-corrected against RPA+rSE": {"on_each_member's_sign": {"agree": 2, "disagree": 0}, "on_each_pair's_order": {"agree": 0, "disagree": 0, "too_close_to_tell": 1}, "mean_difference": 0.02, "mean_absolute_difference_as_percent_of_the_mean_size": 5.7, "mean_absolute_difference_in_changes_between_members_as_percent_of_their_mean_size": null}}}]}